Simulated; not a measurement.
{"formula": "Mg5I2O12", "space_group": "P1", "property": "Bader charges", "method": {"name": "r²SCAN, with Bader's analysis of the density", "program": "our DFT code", "known_error": "In our tests on over 100 crystals, our DFT code's and VASP's mean charges of an element differed by 0.01 e in the median, and by about 0.3 e at most, in perchlorates, where our DFT code's match a calculation with all the electrons."}, "notes": ["Sites are numbered by element in the order of the structure's list, and are given only where an element's atoms differ by 0.05 e or more.", "A Bader charge is not an oxidation state: in a salt it's usually smaller, and in an alloy it also counts how the atoms share the space.", "Our own script averages the atoms' charges, and gives any maximum of the density on a bond between two like atoms of a non-metal or metalloid to those atoms.", "The values leave out spin–orbit coupling.", "The remaining notes are on the crystal's structure and ground state.", "The gap in r²SCAN is typically 20 to 30% too narrow, by our tests."], "values": {"mean_charges_e": {"Mg": 1.77, "I": 3.7, "O": -1.35}, "charges_of_unlike_sites_e": {"O1": -1.37, "O2": -1.32, "O3": -1.31, "O4": -1.37, "O5": -1.36, "O6": -1.39, "O7": -1.3, "O8": -1.39, "O9": -1.4, "O10": -1.36, "O11": -1.35, "O12": -1.34}, "mean_basin_volumes_Å3": {"Mg": 4.8, "I": 8.2, "O": 13.6}}, "structure": {"cell": {"a": 5.104, "b": 5.281, "c": 7.581, "alpha": 90.16, "beta": 89.24, "gamma": 89.84}, "sites": [["Mg", "1a", 0, 0, 0], ["Mg", "1a", 0.005, 0.4451, 0.7536], ["Mg", "1a", 0.4949, 0.3875, 0.5045], ["Mg", "1a", 0.5153, 0.9441, 0.2896], ["Mg", "1a", 0.5297, 0.4927, 0.0312], ["I", "1a", 0.0169, 0.4519, 0.2823], ["I", "1a", 0.5034, 0.9299, 0.7758], ["O", "1a", 0.1409, 0.3731, 0.05], ["O", "1a", 0.1956, 0.1076, 0.7527], ["O", "1a", 0.2003, 0.1747, 0.3637], ["O", "1a", 0.3244, 0.6282, 0.3279], ["O", "1a", 0.36, 0.6147, 0.7105], ["O", "1a", 0.38, 0.8621, 0.0124], ["O", "1a", 0.6119, 0.0166, 0.552], ["O", "1a", 0.6913, 0.215, 0.8646], ["O", "1a", 0.7124, 0.2656, 0.223], ["O", "1a", 0.7978, 0.7399, 0.8462], ["O", "1a", 0.8435, 0.7387, 0.1942], ["O", "1a", 0.8698, 0.5048, 0.5053]], "relaxed_in": "r²SCAN", "starting_structure": "a guess, made by putting other elements into another crystal's structure, and relaxing or resizing it with learned potentials"}, "ground_state": {"method": "r²SCAN", "program": "our DFT code", "energy_above_hull_meV_per_atom": 0, "magnetic_order": "none"}, "run_times": {"this_property": ["Our DFT code, r²SCAN single point with Bader charges (19 atoms, 192 k-points): 22 s on 16 vCPUs (Intel Xeon)."]}}